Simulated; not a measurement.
{"formula": "ScMn6In6", "space_group": "Immm", "property": "orbital make-up of the electronic states", "method": {"name": "r²SCAN, with Löwdin's projections of the states", "program": "our DFT code", "known_error": "In our tests on 61 crystals, our DFT code and VASP agreed within 0.05 eV on a centre and 1 point on a share nine times in ten, but another choice of orbitals often changes a share by 10 to 60% of itself, and typically moves a centre by 0.1 eV, or by 0.3 for an early metal's d and 0.7 for a metal's p."}, "notes": ["Our DFT code projects the states on free atoms' orbitals, made orthogonal by Löwdin's method, and our own script averages over energy, so counts and shares are approximate.", "A shell's centre is the mean energy of the middle 80% of its filled states, over all its element's atoms, and its marks are the means around their 10% and 90% points. Its count includes its share of the bonds, so a formally empty shell has one too.", "Energies are from the Fermi level, and states are counted down to −12 eV, or −17 for Sc 3d, In 5s and In 5p. A shell may have gaps between its marks, so its centre is a mean and needn't be a level. Weight in a distant band can pull a mark far out, and the centre too.", "Densities of states are of both spins, and are converged to about 5%, except beside narrow peaks and in dips. Those at the Fermi level are averaged over about 0.1 eV, so beside a steep edge they take in its tail.", "The rest of the states lies in shells that aren't named, such as most elements' outer s, or in no orbital, as between the atoms. Most metals' empty p shells aren't projected on, so their neighbours' counts and shares take in part of that weight.", "The d shell of Sc is wide enough to take in part of the neighbours' states, so its weight in the filled states and at the Fermi level can be too high.", "These states are calculated without spin–orbit coupling, which would split In 5p.", "The remaining notes are on the crystal's structure and ground state.", "A non-collinear magnetic order, of which none was calculated, may be lower.", "r²SCAN can give a metal moments that are too large, or that the real one lacks, and can choose the wrong order.", "r²SCAN's large moments on Mn made several metals' volumes over 5% too large in our tests."], "structure": {"cell": {"a": 5.586, "b": 9.444, "c": 9.582}, "sites": [["Sc", "2a", 0, 0, 0], ["Mn", "4h", 0, 0.2575, 0.5], ["Mn", "8k", 0.25, 0.25, 0.25], ["In", "4g", 0, 0.3234, 0], ["In", "4i", 0, 0, 0.336], ["In", "4j", 0.5, 0, 0.1678]], "relaxed_in": "r²SCAN", "starting_structure": "a guess, made by putting other elements into a known structure and scaling its cell"}, "values": {"filled_shells": {"Sc 3d": {"electrons_per_atom": 1.9, "centre_eV": -1.47, "lower_mark_eV": -5.0, "upper_mark_eV": -0.2}, "Mn 3d": {"electrons_per_atom": 5.6, "centre_eV": -3.01, "lower_mark_eV": -4.3, "upper_mark_eV": -1.2}, "In 5s": {"electrons_per_atom": 1.3, "centre_eV": -5.84, "lower_mark_eV": -8.5, "upper_mark_eV": -2.1}, "In 5p": {"electrons_per_atom": 2.5, "centre_eV": -3.0, "lower_mark_eV": -6.9, "upper_mark_eV": -0.7}}, "states_at_the_fermi_level_per_eV_per_atom": 0.52, "mean_states_per_eV_per_atom_in_ranges_from_the_fermi_level": {"−1.5 to 0 eV": 0.57, "−0.3 to 0 eV": 0.48, "0 to 0.3 eV": 0.6, "0 to 1.5 eV": 0.68}, "shares_at_the_fermi_level_percent": {"Mn 3d": 44, "In 5p": 26, "Sc 3d": 17, "In 5s": 4, "the rest": 9}, "states_at_the_fermi_level_per_eV_per_atom_of_its_element": {"Sc 3d": 1.15, "Mn 3d": 0.5, "In 5s": 0.049, "In 5p": 0.29}}, "ground_state": {"method": "r²SCAN", "program": "our DFT code", "energy_above_hull_meV_per_atom": 21, "magnetic_order": "antiferromagnetic"}, "notes_on_the_results": {"notes": ["Within 1.5 eV of the Fermi level the density of states, per eV and atom and averaged over about 0.1 eV, is highest (0.94) at +0.70 eV. It stays above half of that from −0.47 to +1.18 eV. Within 1.5 eV of the Fermi level it is lowest (0.41) at +1.40 eV."]}, "run_times": {"this_property": ["Our DFT code, r²SCAN single point with density of states (26 atoms, 112 k-points, 588-point k-mesh for the density of states, spin-polarised): 4.0 min on 16 vCPUs (AMD EPYC)."]}}